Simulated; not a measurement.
{"title": "Ordered monolayers of R–SH (R = 12,12,12-trifluorododecyl) on bare wurtzite ZnO(10-10)", "method": "Plane-wave PAW DFT in VASP 6.6.1, at 0 K with no vibrations. rev-vdW-DF2 relaxed the structures, and r²SCAN+rVV10, optB88-vdW and BEEF-vdW are single points on those. The three vdW-DFs use VASP's recommended PAW datasets at 500 eV, and r²SCAN+rVV10 harder ones at 600 eV. The single points have real-space projectors, a dipole correction and on a metal a finer mesh of k-points than the relaxations. Smearing is Gaussian, of 0.15 eV on a metal and otherwise 0.03, and energies are extrapolated to none. At each density, rigid molecules with extended chains were packed from random starts, the learned potential PET-MAD-S with D3 relaxed and varied the best of those, and DFT relaxed the lowest few. The free molecule is the lowest of up to four conformers, with its chain extended. A second search on the potential began from the lowest arrangements of the heads and their protons that it had found with ethyl tails.", "known_errors": "This kind of calculation missed our marks against measured monolayers, each of which was compared at its measured density, or else at the one with the lowest energy per molecule. For 33 layers the change of work function was off by 0.5 to 0.6 eV (69 to 87%, by the functional), mostly too negative, which is about as poor as guessing one value. Only 8 of those were measured from a clean face, and there rev-vdW-DF2 was off by 0.4 eV (56%). The tilts of 22 were off by 23° (109%), mostly too large. The thicknesses of 13 were off by 18%, and the densities of 18 by 19%, both mostly too small. The energies are unchecked. A second, harder search of 55 random layers found a packing over 0.1 eV lower for 3 of them, by up to 0.3 eV (16%). It moved their changes of work function, which depend strongly on the packing, by about 0.14 eV (12%) on average, and by up to 1.6 eV. Finer k-points moved 16 layers' energies by at most 0.02 eV (0.3% on average). The layer is a perfect crystal with at most three molecules in its cell, on a flat face. So small a cell can space the heads unevenly, which overstates a layer's crowding. A real layer has disordered chains, domains and pinholes, and may rebuild the face, as thiolates do on Cu, Ag and Au by binding adatoms. The search started from the stated form of the head, with acidic protons free to move, so another form may be lower. No barrier to forming the layer, or to its falling apart, was calculated. The energies leave out the entropy that a gas loses on binding, and any solvent, so they don't by themselves say which density forms. ", "face": {"name": "bare wurtzite ZnO(10-10)", "made": "The slab was cut from the bulk crystal, with 4 bilayers, of which the lowest 2 are held. Its back is bare and relaxed. It keeps the lattice constants of r²SCAN+rVV10, and was relaxed again in each layer's own cell."}, "molecule": {"formula": "C₁₂H₂₃F₃S", "smiles": "SCCCCCCCCCCCC(F)(F)F", "R": "12,12,12-trifluorododecyl"}, "equation": "R–SH → RS* + H*", "notation": "* marks what is on the face, and a negative energy is downhill from the clean face and the gas. The H* is on one of the face's anions. A tilt is from the face's normal, and the thickness runs from the clean face's highest atom to each molecule's highest, both other than H, and is averaged over the cell's molecules. The change of work function is that of the vacuum level over the face, against that under the slab. It leaves out band bending.", "layers": [{"molecules_per_nm²": 3.98, "area_per_molecule_Å²": 25.1, "molecules_in_the_cell": 2, "k_points": "2×3", "energy_of_the_equation_per_molecule_eV": {"rev-vdW-DF2": -2.78, "r²SCAN+rVV10": -2.99, "optB88-vdW": -3.28, "BEEF-vdW": -2.39}, "energy_per_area_in_rev-vdW-DF2_eV_per_nm²": -11.1, "change_of_work_function_eV": {"rev-vdW-DF2": 0.75, "r²SCAN+rVV10": 0.86, "optB88-vdW": 0.77, "BEEF-vdW": 0.89}, "tilt_of_each_tail_degrees": [45, 47], "thickness_Å": 13.8, "gauche_bonds_within_the_cell's_tails": 0, "each_molecule's_bonds_to_the_face_Å": ["S–Zn 2.28", "S–Zn 2.36, S–Zn 2.39"], "packings_relaxed_with_the_potential": 442, "DFT's_other_packings_above_it_eV_per_molecule": [0.03, 0.05, 0.09]}, {"molecules_per_nm²": 2.98, "area_per_molecule_Å²": 33.5, "molecules_in_the_cell": 1, "k_points": "3×3", "energy_of_the_equation_per_molecule_eV": {"rev-vdW-DF2": -2.85, "r²SCAN+rVV10": -3.06, "optB88-vdW": -3.33, "BEEF-vdW": -2.53}, "energy_per_area_in_rev-vdW-DF2_eV_per_nm²": -8.5, "change_of_work_function_eV": {"rev-vdW-DF2": -0.56, "r²SCAN+rVV10": -0.5, "optB88-vdW": -0.56, "BEEF-vdW": -0.48}, "tilt_of_each_tail_degrees": [58], "thickness_Å": 11.2, "gauche_bonds_within_the_cell's_tails": 0, "each_molecule's_bonds_to_the_face_Å": ["S–Zn 2.37, S–Zn 2.47"], "packings_relaxed_with_the_potential": 216, "DFT's_other_packings_above_it_eV_per_molecule": [0.01, 0.08]}, {"molecules_per_nm²": 2.39, "area_per_molecule_Å²": 41.9, "molecules_in_the_cell": 2, "k_points": "2×2", "energy_of_the_equation_per_molecule_eV": {"rev-vdW-DF2": -2.78, "r²SCAN+rVV10": -2.95, "optB88-vdW": -3.23, "BEEF-vdW": -2.57}, "energy_per_area_in_rev-vdW-DF2_eV_per_nm²": -6.6, "change_of_work_function_eV": {"rev-vdW-DF2": -0.74, "r²SCAN+rVV10": -0.69, "optB88-vdW": -0.74, "BEEF-vdW": -0.66}, "tilt_of_each_tail_degrees": [63, 65], "thickness_Å": 9.9, "gauche_bonds_within_the_cell's_tails": 0, "each_molecule's_bonds_to_the_face_Å": ["S–Zn 2.33, S–Zn 2.51", "S–Zn 2.39, S–Zn 2.42"], "packings_relaxed_with_the_potential": 449, "DFT's_other_packings_above_it_eV_per_molecule": [0.03, 0.08]}], "between_the_densities": {"molecules_per_nm²_with_the_lowest_energy_per_molecule": {"rev-vdW-DF2": 2.98, "r²SCAN+rVV10": 2.98, "optB88-vdW": 2.98, "BEEF-vdW": 2.39}, "one_density_is_within_0.05_eV_of_the_lowest_in_every_method": true, "energy_of_each_added_molecule_eV": {"from 2.39 to 2.98 per nm²": {"rev-vdW-DF2": -3.1, "r²SCAN+rVV10": -3.5, "optB88-vdW": -3.7, "BEEF-vdW": -2.4}, "from 2.98 to 3.98 per nm²": {"rev-vdW-DF2": -2.6, "r²SCAN+rVV10": -2.8, "optB88-vdW": -3.1, "BEEF-vdW": -2.0}}, "note": "An added molecule's energy is a small difference between two layers, which magnifies their errors several times."}, "structure_of_one_layer": {"molecules_per_nm²": 3.98, "cell_Å": [[9.677, 0.0, 0.0], [0.0, 5.196, 0.0], [0.0, 0.0, 48.0]], "atoms_Å": ["Zn 1.61 0.16 1.34 held", "O 1.61 1.97 1.00 held", "Zn 3.22 2.58 1.82 held", "O 3.22 4.54 1.96 held", "Zn -0.00 5.18 3.88 held", "O 0.00 1.94 3.77 held", "Zn 1.62 2.56 4.68 held", "O 1.61 4.53 4.76 held", "Zn 1.63 5.17 6.64", "O 1.67 1.94 6.58", "Zn -0.00 2.54 7.45", "O 0.01 4.52 7.54", "Zn 3.27 5.19 9.45", "O 9.70 1.88 9.27", "Zn 1.50 2.42 10.48", "O 1.64 4.49 10.41", "Zn 4.83 0.16 1.34 held", "O 4.84 1.97 1.00 held", "Zn 6.45 2.58 1.82 held", "O 6.45 4.54 1.96 held", "Zn 3.22 5.18 3.88 held", "O 3.23 1.94 3.77 held", "Zn 4.84 2.56 4.68 held", "O 4.84 4.53 4.76 held", "Zn 4.86 5.16 6.65", "O 4.85 1.96 6.64", "Zn 3.24 2.54 7.64", "O 3.24 4.53 7.62", "Zn 6.56 5.14 9.56", "O 3.20 1.96 9.58", "Zn 4.88 2.43 10.69", "O 4.84 4.45 10.46", "Zn 8.06 0.16 1.34 held", "O 8.06 1.97 1.00 held", "Zn 9.68 2.58 1.82 held", "O 9.67 4.54 1.96 held", "Zn 6.45 5.18 3.88 held", "O 6.45 1.94 3.77 held", "Zn 8.07 2.56 4.68 held", "O 8.06 4.53 4.76 held", "Zn 8.04 5.15 6.65", "O 8.01 1.94 6.58", "Zn 6.45 2.54 7.67", "O 6.44 4.54 7.65", "Zn -0.12 5.12 9.41", "O 6.48 1.94 9.60", "Zn 8.19 2.55 10.49", "O 8.10 4.48 10.46", "S 4.42 1.38 12.65", "C 5.94 1.24 13.70", "C 6.29 2.53 14.44", "C 7.34 2.31 15.54", "C 7.69 3.59 16.29", "C 8.78 3.40 17.36", "C 9.17 4.70 18.06", "C 10.23 4.53 19.15", "C 10.62 5.84 19.82", "C 11.64 5.68 20.95", "C 11.96 7.00 21.65", "C 12.85 6.80 22.88", "C 13.19 8.08 23.59", "F 13.98 7.88 24.68", "F 13.87 8.95 22.76", "F 12.08 8.76 24.02", "H 6.79 0.88 13.10", "H 5.69 0.44 14.43", "H 5.37 2.95 14.89", "H 6.65 3.28 13.71", "H 6.95 1.56 16.26", "H 8.25 1.86 15.10", "H 8.02 4.37 15.57", "H 6.78 4.00 16.77", "H 9.68 2.96 16.89", "H 8.44 2.66 18.11", "H 9.52 5.44 17.31", "H 8.26 5.16 18.51", "H 9.87 3.82 19.91", "H 11.13 4.06 18.70", "H 11.01 6.55 19.06", "H 9.71 6.33 20.24", "H 12.57 5.23 20.54", "H 11.25 4.95 21.69", "H 12.44 7.70 20.95", "H 11.01 7.47 21.98", "H 12.36 6.14 23.62", "H 13.81 6.32 22.61", "S 0.01 1.98 12.26", "C 0.15 3.53 13.23", "C 1.41 3.54 14.09", "C 1.64 4.88 14.79", "C 2.77 4.80 15.81", "C 3.10 6.13 16.47", "C 4.13 6.01 17.58", "C 4.49 7.34 18.23", "C 5.50 7.21 19.37", "C 5.91 8.55 19.97", "C 6.89 8.42 21.13", "C 7.27 9.79 21.70", "C 8.19 9.72 22.90", "F 8.61 10.97 23.28", "F 7.59 9.15 23.98", "F 9.32 8.98 22.64", "H -0.75 3.58 13.86", "H 0.08 4.39 12.55", "H 2.29 3.30 13.47", "H 1.34 2.73 14.83", "H 1.88 5.65 14.04", "H 0.71 5.21 15.29", "H 2.51 4.05 16.59", "H 3.68 4.40 15.31", "H 2.17 6.58 16.88", "H 3.46 6.84 15.69", "H 3.76 5.31 18.35", "H 5.05 5.54 17.18", "H 4.89 8.03 17.46", "H 3.57 7.82 18.62", "H 5.08 6.56 20.16", "H 6.41 6.69 19.00", "H 5.00 9.08 20.33", "H 6.35 9.19 19.18", "H 6.45 7.81 21.94", "H 7.80 7.90 20.79", "H 7.78 10.40 20.94", "H 6.37 10.34 22.02", "H 1.60 4.84 11.33", "H 4.77 4.94 11.34"]}, "run_times": ["rev-vdW-DF2 relaxation of a molecule in VASP, with the learned potential PET-MAD-S choosing the steps, 2 runs (39 atoms): 361 to 436 s each on 32 vCPUs (AMD EPYC).", "single points of a molecule in VASP, in rev-vdW-DF2, optB88-vdW, BEEF-vdW (39 atoms): 687 s on 32 vCPUs (AMD EPYC).", "single points of a molecule in VASP, in r²SCAN+rVV10 (39 atoms): 349 s on 32 vCPUs (AMD EPYC).", "search over packings with the learned potential PET-MAD-S and D3, 12 runs (66 to 158 atoms): 388 to 1,254 s each on 32 vCPUs (AMD EPYC, Intel Xeon).", "rev-vdW-DF2 relaxation in VASP, with the learned potential PET-MAD-S choosing the steps, 13 runs (71 to 158 atoms): 425 to 3,863 s each on 32 vCPUs (AMD EPYC, Intel Xeon).", "rev-vdW-DF2 relaxation in VASP, with the learned potential PET-MAD-S choosing the steps, 6 runs (32 to 48 atoms): 388 to 769 s each on 16 vCPUs (AMD EPYC).", "single points in VASP, in rev-vdW-DF2, optB88-vdW, BEEF-vdW, 4 runs (71 to 158 atoms): 706 to 5,218 s each on 32 vCPUs (AMD EPYC, Intel Xeon).", "single points in VASP, in r²SCAN+rVV10, 6 runs (32 to 158 atoms): 453 to 3,826 s each on 32 vCPUs (AMD EPYC, Intel Xeon).", "single points in VASP, in rev-vdW-DF2, with spin, 3 runs (71 to 158 atoms): 530 to 1,609 s each on 32 vCPUs (AMD EPYC).", "single points in VASP, in rev-vdW-DF2, optB88-vdW, BEEF-vdW, 2 runs (32 to 48 atoms): 850 to 1,390 s each on 16 vCPUs (AMD EPYC).", "search over packings with the learned potential PET-MAD-S and D3, 6 runs (41 to 71 atoms): 111 to 336 s each on 16 vCPUs (AMD EPYC)."]}